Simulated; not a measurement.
{"formula": "Bi(CO3)F", "space_group": "P-62m", "property": "phonon spectrum", "method": {"name": "harmonic phonons by finite displacements in r²SCAN", "program": "Our DFT code for the forces and phonopy 4.13 for the interpolation, with our own scripts for the force constants and sums", "known_error": "In our tests of r²SCAN, 11 of 136 crystals with a measured structure had an imaginary mode, and in 7 crystals whose lowest mode was at 20i to 73i cm⁻¹, VASP's lay within 9 cm⁻¹ of it."}, "notes": ["The force constants are from frozen waves at 4 distinct wavevectors, on a superlattice that is at least 9 Å across.", "The LO–TO splitting is from Born charges and ε∞ found by perturbation theory in our DFT code with r²SCAN.", "The optical frequencies at Γ are without the shift of the longitudinal modes.", "The zone's boundary is listed only where a wave doubles the cell.", "The dispersion's lines are in the reciprocal axes of the conventional cell, and run from Γ up to the wave that doubles the primitive cell. A point with * is interpolated, which is least sure for the lowest branches, and can make a real mode imaginary. At ζ = 0 the longitudinal modes have their shift for that direction. On a superlattice under 10 Å across, a low mode with * can be off by half or more, as one was in our test of HfVGe.", "A negative frequency is an imaginary one.", "The vibrations are calculated without spin–orbit coupling, which can shift them with such heavy atoms.", "The remaining notes are on the crystal's structure and ground state.", "With spin–orbit coupling a gap in r²SCAN is usually too narrow, so it needn't be nearer the real one than the gap without."], "caution": "Some of these results are doubtful; see the notes after them.", "values": {"has_imaginary_modes": true, "most_imaginary_frequency_cm-1": -129, "most_imaginary_at": "Γ", "highest_frequency_cm-1": 1576, "optical_frequencies_at_gamma_cm-1": [-129, -46, -46, -29, -29, 43, 43, 87, 100, 105, 106, 106, 124, 124, 159, 159, 168, 168, 177, 182, 202, 202, 213, 236, 256, 256, 263, 263, 297, 333, 333, 412, 412, 656, 656, 670, 714, 714, 724, 851, 851, 859, 1108, 1109, 1109, 1384, 1430, 1438, 1438, 1441, 1441], "highest_longitudinal_frequency_at_gamma_cm-1": 1565, "frequencies_at_zone_boundary_cm-1": {"M": [-105, -74, -55, -24, 19, 20, 28, 38, 40, 78, 93, 103, 109, 116, 122, 123, 138, 152, 158, 169, 179, 191, 205, 208, 218, 241, 250, 261, 273, 274, 281, 307, 309, 346, 408, 424, 658, 661, 664, 714, 718, 721, 851, 856, 858, 1108, 1109, 1110, 1395, 1428, 1432, 1436, 1437, 1490], "A": [-86, 13, 13, 45, 45, 65, 65, 99, 106, 112, 119, 125, 125, 128, 128, 138, 167, 167, 175, 175, 199, 209, 222, 222, 250, 263, 263, 268, 270, 280, 280, 318, 360, 360, 393, 393, 647, 647, 662, 734, 740, 740, 851, 851, 857, 1098, 1098, 1098, 1368, 1386, 1386, 1461, 1461, 1576], "L": [-52, -16, 22, 24, 55, 81, 83, 94, 97, 108, 113, 121, 128, 135, 138, 151, 164, 171, 172, 193, 203, 219, 228, 231, 231, 241, 266, 269, 272, 277, 294, 326, 331, 339, 396, 415, 649, 652, 654, 736, 739, 739, 850, 853, 855, 1098, 1098, 1099, 1372, 1381, 1390, 1463, 1481, 1509]}, "dispersion_cm-1": {"(ζ, 0, 0)": {"ζ = 0": [-129, -46, -46, -29, 0, 0, 0, 43, 43, 87, 100, 105, 105, 106, 124, 124, 159, 159, 168, 168, 177, 182, 201, 202, 213, 236, 243, 256, 256, 263, 270, 297, 333, 361, 412, 433, 656, 656, 670, 714, 714, 724, 851, 855, 859, 1108, 1109, 1109, 1384, 1430, 1438, 1438, 1441, 1490], "ζ = 1/4*": [-118, -57, -50, -28, 21, 31, 38, 38, 55, 68, 73, 91, 110, 120, 124, 130, 139, 157, 162, 170, 178, 191, 204, 208, 214, 243, 243, 259, 263, 267, 281, 291, 328, 354, 411, 429, 657, 658, 668, 714, 715, 723, 851, 855, 858, 1106, 1110, 1111, 1389, 1431, 1435, 1437, 1438, 1490], "ζ = 1/2": [-105, -74, -55, -24, 19, 20, 28, 38, 40, 78, 93, 103, 109, 116, 122, 123, 138, 152, 158, 169, 179, 191, 205, 208, 218, 241, 250, 261, 273, 274, 281, 307, 309, 346, 408, 424, 658, 661, 664, 714, 718, 721, 851, 856, 858, 1108, 1109, 1110, 1395, 1428, 1432, 1436, 1437, 1490]}, "(ζ, ζ, 0)": {"ζ = 0": [-129, -46, -46, -29, 0, 0, 0, 43, 43, 87, 100, 105, 105, 106, 124, 124, 159, 159, 168, 168, 177, 182, 201, 202, 213, 236, 243, 256, 256, 263, 270, 297, 333, 361, 412, 433, 656, 656, 670, 714, 714, 724, 851, 855, 859, 1108, 1109, 1109, 1384, 1430, 1438, 1438, 1441, 1490], "ζ = 1/3*": [-104, -67, -67, -34, -16, -16, 26, 26, 33, 94, 104, 104, 123, 123, 125, 125, 129, 144, 161, 161, 185, 185, 202, 208, 231, 231, 253, 266, 275, 275, 287, 309, 309, 338, 414, 414, 660, 661, 661, 714, 719, 719, 850, 857, 857, 1109, 1109, 1109, 1410, 1410, 1432, 1436, 1436, 1493], "ζ = 1/2": [-105, -74, -55, -24, 19, 20, 28, 38, 40, 78, 93, 103, 109, 116, 122, 123, 138, 152, 158, 169, 179, 191, 205, 208, 218, 241, 250, 261, 273, 274, 281, 307, 309, 346, 408, 424, 658, 661, 664, 714, 718, 721, 851, 856, 858, 1108, 1109, 1110, 1395, 1428, 1432, 1436, 1437, 1490]}, "(0, 0, ζ)": {"ζ = 0": [-102, -46, -46, -29, -29, 0, 0, 0, 43, 43, 100, 105, 106, 106, 124, 124, 159, 159, 168, 168, 177, 180, 202, 202, 213, 233, 256, 256, 263, 263, 297, 309, 333, 333, 412, 412, 656, 656, 670, 714, 714, 729, 851, 851, 859, 1108, 1109, 1109, 1384, 1438, 1438, 1441, 1441, 1565], "ζ = 1/4*": [-78, -7, -7, 20, 20, 73, 73, 82, 82, 92, 98, 100, 104, 104, 115, 135, 163, 163, 176, 194, 194, 195, 226, 229, 229, 236, 236, 256, 267, 267, 287, 313, 347, 347, 401, 401, 651, 651, 666, 728, 728, 732, 851, 851, 858, 1103, 1104, 1104, 1376, 1412, 1412, 1452, 1452, 1571], "ζ = 1/2": [-86, 13, 13, 45, 45, 65, 65, 99, 106, 112, 119, 125, 125, 128, 128, 138, 167, 167, 175, 175, 199, 209, 222, 222, 250, 263, 263, 268, 270, 280, 280, 318, 360, 360, 393, 393, 647, 647, 662, 734, 740, 740, 851, 851, 857, 1098, 1098, 1098, 1368, 1386, 1386, 1461, 1461, 1576]}}, "density_of_states": {"bin_width_cm-1": 100, "percent_of_modes": [13, 21, 19, 6, 3, 0, 6, 6, 6, 0, 1, 4, 0, 3, 7, 1], "percent_imaginary": 5.1}, "mean_frequency_cm-1": null, "zero_point_energy_meV_per_atom": null, "vibrational_entropy_J_per_K_mol_atoms": null, "isochoric_heat_capacity_J_per_K_mol_atoms": null}, "structure": {"cell": {"a": 7.118, "c": 4.836}, "sites": [["Bi", "3f", 0.3235, 0, 0], ["C", "3g", 0.6077, 0, 0.5], ["O", "3g", 0.4258, 0, 0.5], ["O", "6i", 0.6931, 0, 0.2677], ["F", "1a", 0, 0, 0], ["F", "2c", "1/3", "2/3", 0]], "relaxed_in": "r²SCAN", "starting_structure": "a guess, made by putting other elements into another crystal's structure, and relaxing or resizing it with learned potentials"}, "ground_state": {"method": "r²SCAN", "program": "our DFT code", "energy_above_hull_meV_per_atom": 13, "magnetic_order": "none"}, "notes_on_the_results": {"notes": ["There are imaginary modes at 4 of the 4 wavevectors that were calculated. The lowest calculated mode is 129i cm⁻¹ at Γ. It has 77% of its kinetic energy on O and 18% on F. So the crystal would distort at 0 K, unless zero-point motion prevents it. Heat can make such a structure stable, which harmonic phonons can't show.", "The sums over the modes don't count as values, since they need every mode to be real. With every imaginary mode, which is 5.1% of all, taken as a real one of the same size, the sums over the zone give a mean frequency of 464 cm⁻¹, a zero-point energy of 86.2 meV per atom, and at 298 K an entropy of 24.8 and a heat capacity of 17.3 J/(K·mol of atoms). The lowest gap in the spectrum runs from 361 to 393 cm⁻¹.", "The remaining notes are on the crystal's structure and ground state.", "Without spin–orbit coupling, a wide gap in r²SCAN of an oxide of Bi is typically within about 10% of the measured edge of absorption."]}, "run_times": {"this_property": ["Our DFT code, r²SCAN single point, 15 runs (18 atoms, 72 k-points): 16 to 26 s each on 4 vCPUs, summing to 5.5 min.", "Our DFT code, r²SCAN single point, 39 runs (36 atoms, 36 k-points): 10 to 26 s each on 16 vCPUs, summing to 11 min.", "Our DFT code, r²SCAN DFPT permittivity and Born charges with their ground state (18 atoms, 80 k-points, further k-points of its own for the field's response): 11 s on 16 vCPUs (AMD EPYC).", "phonopy, phonon spectrum and thermal properties from given force constants (18 atoms): 8 s on 4 vCPUs (Intel Xeon).", "phonopy, phonon density of states from given force constants (18 atoms): 4 s on 4 vCPUs (Intel Xeon).", "phonopy, phonon dispersion from given force constants (18 atoms): 2 s on 4 vCPUs (Intel Xeon).", "Together these used 3.3 vCPU-hours."]}}